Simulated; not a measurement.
{"reaction": "CoCp(CO)2 + SiH(OSiH3)3 → CoH(CO)2 + Si(OSiH3)3(cyclo[CHCHCHCHCH])", "site": "SiH(OSiH3)3 stands for a hydride. The surface is silica.", "what": "Exchange. It breaks Co–C and Si–H, and makes Co–H and Si–C.", "abbreviations": {"Cp": "cyclopentadienyl, C5H5"}, "about": "In area-selective deposition, unwanted growth often starts at a few sites or flaws of the surface that should stay bare. This is one first reaction at such a site, of a precursor, a fragment of one, an inhibitor, a co-reactant or a by-product. The second reactant is a small molecule that stands for one site of a surface, and its other groups only cap the bonds that would go on into the solid. It's free in the gas, so it lacks the solid's stiffness, crowding and neighbouring sites, and a cap that bends round and binds can set a value or a trend. Each molecule is taken as a monomer, though some dimerise, as many of Al's do. The entropies and rates are those of two free molecules, so they don't give a chance of sticking to a surface. The reaction was listed by rule, so the same pair may react faster in another way, and its molecules may never have been made. A complex may be held by a cap, and needn't be the lowest. Formulas show which atoms were joined at the start, and no multiple bonds.", "method": {"program": "PySCF 2.15.1, in Gaussian basis sets with density fitting. Elements beyond Kr have scalar-relativistic core potentials, and lighter ones no relativity.", "search": "The learned potential OrbMol-v2 searched each molecule's shapes, conformers and spins. It sought the path from random guesses with the bonds half made, and by drawing the free molecules together, and followed each saddle down on both sides. Isomers of one complex are taken to interconvert freely.", "structures": "The lowest few forms of each molecule and the lowest path's saddles were relaxed in ωB97X-D3(BJ), in def2-TZVP with def2-SVP on C and H. So were that path's intermediates, and the reactants' complex and the deepest one where the potential binds them by over 34 kJ/mol, in one whole spin. That functional also gave the harmonic vibrations (by finite differences), the dipoles, the Mayer bond orders and the Hirshfeld charges, whose free atoms are spherical, spin-restricted Hartree–Fock ones.", "energies": "Single points on those structures in def2-TZVPD, with no counterpoise correction. ωB97M-V is the main method, and each molecule has the spin that is lowest in it. Open shells are unrestricted, and so is a singlet saddle, pair's complex or molecule with a partly filled d shell, where ωB97X-D3(BJ) finds that lower. Those states were tested for stability only in that functional, from which the others start. The d⁰ molecules of Cr, Ru and Os were tested too, unless a doubt says otherwise, but are taken as open shells only where all four functionals prefer that by 8 kJ/mol or more, since exact exchange favours it. Other singlet molecules are restricted and untested. r²SCAN has no exact exchange, and usually puts barriers too low. Spin–orbit coupling is left out, but for the levels of free O, OH and halogen atoms, which are from separate first-order PBE0 runs in our DFT code.", "thermal_terms": "Ideal gases at 1 bar, of rigid rotors with unscaled harmonic vibrations, each in one conformer. The entropy of modes under about 100 cm⁻¹ is damped by Grimme's formula. All the methods share these terms.", "rates": "Transition-state theory from the free reactants over each saddle, with Eckart's tunnelling. That is in series with their meeting, as hard spheres 5 Å across, and with the products' parting, by detailed balance with such a meeting (or for a single product, with its falling apart at kT/h). They're forward rates, in the limit of high pressure, with any complex in a steady state. An error of 10 kJ/mol changes one eightfold at 300 °C. The shared entropies' error can be tenfold too, and isn't in the spread."}, "known_errors": ["Against measurements on small molecules, ωB97M-V missed three of our five marks. Its reaction enthalpies are off by 7 kJ/mol on average (8%) in 27 cases with no transition metal, which passed, and by 20 (24%) in 14 with one, which missed. Its 16 rates of abstraction are off threefold on average, which passed. Its 12 other rates are off twentyfold, and their changes between like cases by 106%, which missed. The worst are its only two of transition metals: Ti(NMe2)4 with NH3 is ten million times too slow, for no known reason, and Fe(CO)4 with H2, which changes spin, 20,000 times too fast. Its 20 activation energies are off by 7 kJ/mol (42%), which missed. In that order CCSD(T), which lacks that Ti case, is off by 6%, 16%, elevenfold, eightfold and 21%. Four more cases have no calculated rate. Nearly all the rates are of silanes and germanes, and none is of Mo, W, Ru, Rh or Ir, nor of an exchange between centres, a silylation, an addition to an oxo or a transfer of O.", "In 47 random cases with a rate, most of them small, a separate search from other random starts gave one over ten times higher in 1 (2%), by 300,000 times, and over ten times lower in 2.", "DFT refines only the potential's lowest saddle for a stage, unless that fails. ", "No site's model was checked against a measurement on a surface. So a small difference between two sites may be chance."], "molecules": {"CoCp(CO)2": {"spin": "singlet", "reacting_bonds": ["Co–C 2.06 Å, order 0.51; summed over that group's 5 donor atoms, 2.08"], "charges_e": ["Co -0.00"], "dipole_D": 2.05, "symmetry_number": 1}, "SiH(OSiH3)3": {"spin": "singlet", "reacting_bonds": ["Si–H 1.47 Å, order 0.97"], "charges_e": ["Si +0.56"], "dipole_D": 0.9, "symmetry_number": 3}, "CoH(CO)2": {"spin": "triplet", "other_spins_over_it_kJ_mol": {"singlet, as one determinant that mixes spins (⟨S²⟩ is 0.64 in ωB97M-V), so the pure spin's gap can be twice this": {"ωB97M-V": 41.4, "PW6B95-D3(BJ)": 36.6, "PBE0-D3(BJ)": 39.0, "r²SCAN-D4": 19.5}}, "reacting_bonds": ["Co–H 1.58 Å, order 0.88"], "charges_e": ["Co +0.10"], "dipole_D": 2.51, "symmetry_number": 1}, "Si(OSiH3)3(cyclo[CHCHCHCHCH])": {"spin": "singlet", "reacting_bonds": ["Si–C 1.87 Å, order 0.98"], "charges_e": ["Si +0.56"], "dipole_D": 0.71, "symmetry_number": 1}}, "reaction_enthalpy_at_298_K_kJ_mol": {"ωB97M-V": 163.8, "PW6B95-D3(BJ)": 180.8, "PBE0-D3(BJ)": 171.1, "r²SCAN-D4": 222.7, "range": "58.9 kJ/mol, 32% of their mean size", "signs": "agree"}, "of_which_zero_point_kJ_mol": -15.4, "reaction_entropy_at_298_K_J_mol_K": 32.9, "ωB97M-V_reaction_free_energy_at_1_bar_kJ_mol": {"100 °C": 151.3, "200 °C": 147.3, "300 °C": 143.2, "400 °C": 138.8}, "paths": [{"whole_spin": "singlet", "tries": 248, "path": "The lowest found. A lower one may exist.", "stages": [{"saddle_between": "the reactants' complex and the products' complex, by descents in DFT", "imaginary_mode_cm-1": "260i", "enthalpy_over_the_free_reactants_at_298_K_kJ_mol": {"ωB97M-V": 190.2, "PW6B95-D3(BJ)": 192.5, "PBE0-D3(BJ)": 187.0, "r²SCAN-D4": 197.4, "range": "10.4 kJ/mol, 5% of their mean size", "signs": "agree"}, "of_which_zero_point_kJ_mol": -4.8, "entropy_at_298_K_J_mol_K": -203.9, "parting": ["Co–C 2.12 Å, order 0.40; summed over that group's 5 donor atoms, 1.65", "Si–H 1.59 Å, order 0.57"], "forming": ["Co–H 1.66 Å, order 0.34", "Si–C 1.99 Å, order 0.78"], "other_bonds_between_the_two": ["Co–Si 2.83 Å, order 0.23"], "charge_on_the_first_reactants_atoms_e": 0.34, "spin_on_them": 0.0, "structure_Å": "Co 0.00 0.00 0.00; C -0.73 -0.73 1.87; H 0.00 -1.03 2.62; C -1.21 -1.55 0.78; H -0.91 -2.58 0.58; C -2.11 -0.78 0.03; H -2.63 -1.12 -0.86; C -2.36 0.53 0.68; H -3.40 0.72 1.00; C -1.35 0.52 1.77; H -1.17 1.36 2.44; C 1.65 0.57 0.56; O 2.63 0.98 0.95; C 0.61 -0.79 -1.53; O 0.91 -1.29 -2.50; Si -3.47 2.06 -3.12; H -3.90 3.48 -3.05; H -4.62 1.25 -3.62; H -2.36 1.90 -4.08; O -3.10 1.44 -1.63; Si -1.92 1.98 -0.60; H -0.43 1.45 -0.69; O -1.33 3.15 -1.75; Si 0.13 3.25 -2.46; H 1.22 3.45 -1.46; H 0.46 2.00 -3.22; H 0.13 4.39 -3.41; O -2.23 3.13 0.56; Si -2.04 4.76 0.41; H -2.90 5.34 -0.64; H -0.62 5.14 0.17; H -2.45 5.34 1.72"}], "lowest_complexes_found": [{"what": "the products' complex", "enthalpy_over_the_free_reactants_at_298_K_kJ_mol": {"ωB97M-V": 67.8, "PW6B95-D3(BJ)": 77.0, "PBE0-D3(BJ)": 64.2, "r²SCAN-D4": 58.5, "range": "18.5 kJ/mol, 28% of their mean size", "signs": "agree"}, "entropy_at_298_K_J_mol_K": -215.3, "parting": ["Co–C 2.01 Å, order 0.75; summed over that group's 5 donor atoms, 2.48", "Si–H 2.68 Å, order 0.03"], "forming": ["Co–H 1.49 Å, order 0.66", "Si–C 1.87 Å, order 1.03"], "charge_on_the_first_reactants_atoms_e": 0.09}]}, {"whole_spin": "triplet", "tries": 260, "path": "The lowest found. A lower one may exist.", "stages": [{"saddle_between": "the reactants' complex and the products' complex, by descents on the potential, whose saddle is like this one", "imaginary_mode_cm-1": "77i", "enthalpy_over_the_free_reactants_at_298_K_kJ_mol": {"ωB97M-V": 123.6, "PW6B95-D3(BJ)": 132.1, "PBE0-D3(BJ)": 123.9, "r²SCAN-D4": 168.9, "range": "45.3 kJ/mol, 33% of their mean size", "signs": "agree"}, "of_which_zero_point_kJ_mol": -5.9, "entropy_at_298_K_J_mol_K": -185.5, "parting": ["Co–C 2.17 Å, order 0.36; summed over that group's 5 donor atoms, 0.77", "Si–H 1.58 Å, order 0.57"], "forming": ["Co–H 1.65 Å, order 0.36", "Si–C 2.19 Å, order 0.58"], "other_bonds_between_the_two": ["Co–Si 2.97 Å, order 0.17", "C–Si 2.65 Å, order 0.15"], "charge_on_the_first_reactants_atoms_e": 0.26, "spin_on_them": 1.94, "structure_Å": "Co 0.00 0.00 0.00; C -1.93 -0.03 0.99; H -1.54 0.05 2.01; C -2.49 -1.22 0.40; H -2.47 -2.22 0.85; C -3.08 -0.88 -0.80; H -3.61 -1.55 -1.48; C -2.81 0.52 -1.07; H -3.41 1.15 -1.73; C -2.14 1.04 0.10; H -1.94 2.10 0.29; C 1.11 1.46 -0.54; O 1.76 2.32 -0.89; C 1.31 -1.31 0.40; O 2.08 -2.12 0.58; Si -2.94 -0.72 -5.07; H -1.89 -0.43 -6.06; H -4.24 -0.24 -5.60; H -3.04 -2.19 -4.87; O -2.70 0.06 -3.64; Si -1.37 0.00 -2.63; H -0.55 -0.61 -1.43; O -0.59 -1.17 -3.55; Si 0.77 -2.02 -3.22; H 1.87 -1.12 -2.77; H 0.53 -3.02 -2.15; H 1.19 -2.72 -4.46; O -0.62 1.45 -2.85; Si -1.10 2.73 -3.76; H -0.07 3.78 -3.62; H -2.40 3.26 -3.26; H -1.25 2.36 -5.19"}]}], "rates": {"whole_spin": "triplet", "°C": [100, 200, 300, 400], "log10_rate_constant_cm3_per_molecule_and_s": {"ωB97M-V": [-33.5, -29.6, -27.1, -25.3], "PW6B95-D3(BJ)": [-34.6, -30.6, -27.9, -25.9], "PBE0-D3(BJ)": [-33.5, -29.7, -27.1, -25.3], "r²SCAN-D4": [-39.9, -34.6, -31.2, -28.8], "range": [6.4, 5.0, 4.1, 3.5]}, "ωB97M-V_log10_chance_per_collision": [-23.8, -20.0, -17.5, -15.8], "ωB97M-V_limited_at_300_°C_by": "a saddle", "ωB97M-V_tunnelling_factor_at_the_highest_saddle": [1.0, 1.0, 1.0, 1.0]}, "doubts": ["Some of these results are doubtful; see the notes after them."], "notes_on_the_results": {"doubts": ["The singlet saddle mixes spins (⟨S²⟩ is 0.40 in ωB97M-V, for 0), so one determinant describes it poorly, and nothing was projected out.", "The rate is the triplet path's, which the reactants in their lowest spins can reach only by a change of spin. That crossing wasn't calculated, and can make it far slower.", "The singlet path, which the reactants enter with no crossing, gives a log10 rate constant of -34.0 at 300 °C in ωB97M-V, which is what would remain if they never crossed on the way in."]}, "run_times": ["search over shapes, conformers and spins, with the learned potential OrbMol-v2, 3 runs (6 to 17 atoms): 25 to 104 s each on 4 vCPUs (AMD EPYC, Intel Xeon).", "ωB97X-D3(BJ) relaxations and vibrations, and single points in four functionals, in PySCF, 2 runs (15 to 17 atoms): 1,118 to 2,814 s each on 8 vCPUs (AMD EPYC).", "ωB97X-D3(BJ) relaxations and vibrations, and single points in four functionals, in PySCF, 2 runs (6 to 26 atoms): 1,911 to 2,479 s each on 16 vCPUs (AMD EPYC).", "search over shapes, conformers and spins, with the learned potential OrbMol-v2 (26 atoms): 172 s on 16 vCPUs (AMD EPYC).", "search for a reaction's path, with the learned potential OrbMol-v2, 4 runs (32 atoms): 2,587 to 5,050 s each on 16 vCPUs (AMD EPYC).", "ωB97X-D3(BJ) saddle search and vibrations, and single points in four functionals, in PySCF, 2 runs (32 atoms): 14,894 to 32,294 s each on 32 vCPUs (AMD EPYC).", "ωB97X-D3(BJ) relaxation of a complex, its vibrations, and single points in four functionals, in PySCF (32 atoms): 8,259 s on 32 vCPUs (AMD EPYC)."]}